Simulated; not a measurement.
{"formula": "PbAl2(SeO3)4", "space_group": "P1", "property": "Bader charges", "method": {"name": "r²SCAN, with Bader's analysis of the density", "program": "our DFT code", "known_error": "In our tests on over 100 crystals, our DFT code's and VASP's mean charges of an element differed by 0.01 e in the median, and by about 0.3 e at most, in perchlorates, where our DFT code's match a calculation with all the electrons."}, "notes": ["A Bader charge is not an oxidation state: in a salt it's usually smaller, and in an alloy it also counts how the atoms share the space.", "Our own script averages the atoms' charges, and gives any maximum of the density on a bond between two like atoms of a non-metal or metalloid to those atoms.", "The values leave out spin–orbit coupling.", "The remaining notes are on the crystal's structure and ground state.", "The gap in r²SCAN is typically 20 to 30% too narrow, by our tests.", "With spin–orbit coupling a gap in r²SCAN is usually too narrow, so it needn't be nearer the real one than the gap without."], "structure": {"cell": {"a": 5.118, "b": 6.633, "c": 7.56, "alpha": 93.7, "beta": 91.05, "gamma": 94.69}, "sites": [["Pb", "1a", -0.0053, -0.0006, 0.0008], ["Al", "1a", 0.0765, 0.9873, 0.4883], ["Al", "1a", 0.5768, 0.4879, 0.9863], ["Se", "1a", 0.0647, 0.4347, 0.7331], ["Se", "1a", 0.0938, 0.5408, 0.2418], ["Se", "1a", 0.56, 0.7785, 0.6519], ["Se", "1a", 0.5838, 0.1944, 0.3239], ["O", "1a", 0.0666, 0.7081, 0.4154], ["O", "1a", 0.0871, 0.2677, 0.5576], ["O", "1a", 0.2518, 0.343, 0.8977], ["O", "1a", 0.2877, 0.0595, 0.2912], ["O", "1a", 0.3663, 0.9707, 0.6401], ["O", "1a", 0.4072, 0.6001, 0.1827], ["O", "1a", 0.524, 0.7317, 0.871], ["O", "1a", 0.6435, 0.2468, 0.1074], ["O", "1a", 0.7555, 0.3666, 0.798], ["O", "1a", 0.7861, 0.0041, 0.33], ["O", "1a", 0.8593, 0.9142, 0.6775], ["O", "1a", 0.9074, 0.6347, 0.0761]], "relaxed_in": "r²SCAN", "starting_structure": "a guess, made by putting other elements into another crystal's structure, and relaxing or resizing it with learned potentials"}, "values": {"mean_charges_e": {"Pb": 1.54, "Al": 2.61, "Se": 2.1, "O": -1.26}, "mean_basin_volumes_Å3": {"Pb": 22.4, "Al": 3.2, "Se": 14.7, "O": 14.0}}, "ground_state": {"method": "r²SCAN", "program": "our DFT code", "energy_above_hull_meV_per_atom": 0, "magnetic_order": "none"}, "run_times": {"this_property": ["Our DFT code, r²SCAN single point with Bader charges (19 atoms, 160 k-points): 16 s on 16 vCPUs (AMD EPYC)."]}}